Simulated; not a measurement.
{"material": "amorphous Si₆₇La₂₅Ta₈ oxide", "family": "silicate, aluminate and oxynitride glasses", "design": {"Al": 0, "Mg": 0, "Sr": 0, "La": 25, "Y": 0, "Sc": 0, "Ta": 8, "Ti": 0, "nitrogen": 0}, "nominal_atomic_percent": {"Si": 22.98, "La": 8.58, "Ta": 2.74, "O": 65.69}, "method": "One small cell of this glass, which a learned potential quenched from the melt. r²SCAN in the DFT code relaxed the atoms without spin, in a cell whose volume the potential had set, and HSE06 was run on the result. A gap lies between a cell's highest filled and lowest empty levels at Γ, so tail and defect states count. The formation energy is from the elements' crystals and O₂ and N₂ molecules, with no correction. The quench is many orders of magnitude faster than any real melt's, and the glass has no hydrogen or pores, so a deposited film may be denser or lighter. This composition may crystallise or unmix when it is really melted.", "check_against_measurements": "None of these values has been checked against measurements.", "atoms_in_the_cell": {"La": 6, "O": 52, "Si": 19, "Ta": 2}, "shows_crystalline_order": false, "formation_energy_ev_per_atom": -3.096, "r2scan_gap_ev": 4.531, "hse06_gap_ev": 5.697, "relaxation": {"converged": true, "steps": 15, "energy_change_ev": -0.251, "largest_force_left_ev_per_angstrom": 0.046}, "structure_from_the_learned_potential": {"cubic_cell_side_angstrom": 10.572, "positions_angstrom": {"La": [[2.14, 4.727, 8.445], [4.722, 0.989, 2.838], [8.29, 3.865, 3.093], [5.926, 6.147, 9.246], [8.48, 2.305, 7.547], [8.325, 9.396, 9.402]], "O": [[3.892, 10.344, 0.513], [8.713, 0.146, 1.567], [2.224, 0.63, 9.189], [0.126, 0.81, 5.596], [9.224, 3.247, 5.221], [3.782, 8.752, 3.054], [1.361, 9.709, 0.649], [5.413, 8.074, 6.597], [8.975, 9.77, 4.506], [9.989, 7.908, 0.761], [7.557, 7.046, 5.573], [6.282, 8.935, 4.255], [1.554, 3.75, 2.557], [7.558, 5.34, 7.677], [10.203, 2.42, 1.368], [7.727, 2.596, 0.988], [8.759, 10.483, 7.16], [8.865, 5.643, 1.838], [6.413, 2.434, 9.331], [9.08, 7.481, 7.721], [0.372, 8.626, 9.073], [2.129, 1.589, 1.149], [5.113, 2.272, 1.124], [6.133, 4.601, 0.213], [2.262, 1.934, 4.27], [0.009, 3.668, 7.443], [1.435, 3.864, 10.452], [1.949, 7.196, 0.368], [6.873, 0.971, 3.523], [6.109, 4.202, 3.365], [8.017, 8.096, 2.371], [6.043, 9.89, 1.677], [1.078, 6.569, 7.627], [3.393, 9.251, 7.885], [5.208, 6.421, 4.537], [4.575, 1.073, 8.109], [1.189, 4.246, 5.146], [0.173, 8.888, 6.396], [4.613, 7.846, 0.589], [4.346, 3.774, 8.255], [3.0, 7.902, 5.658], [3.633, 4.165, 4.264], [2.535, 0.801, 6.574], [9.071, 1.147, 9.747], [7.729, 7.22, 10.44], [1.967, 9.969, 4.368], [9.651, 5.684, 5.896], [1.836, 7.39, 3.264], [3.821, 6.64, 8.044], [6.371, 2.511, 6.82], [4.074, 5.736, 2.312], [6.072, 9.368, 9.61]], "Si": [[8.613, 7.101, 1.24], [5.234, 9.366, 0.393], [2.391, 0.313, 0.191], [4.834, 5.104, 3.651], [8.403, 6.313, 6.737], [1.681, 0.731, 5.229], [5.334, 2.519, 8.041], [2.152, 3.566, 4.043], [3.211, 0.274, 7.931], [0.788, 8.308, 0.06], [3.846, 7.914, 7.069], [6.105, 7.636, 5.174], [0.143, 7.827, 7.629], [2.6, 8.487, 4.214], [9.714, 10.081, 5.908], [8.97, 1.517, 0.739], [6.247, 3.017, 0.294], [1.194, 2.96, 1.161], [10.329, 4.198, 5.937]], "Ta": [[3.218, 7.294, 1.837], [7.64, 9.847, 3.109]]}}, "structure_relaxed_by_dft": {"cubic_cell_side_angstrom": 10.572, "positions_angstrom": {"La": [[2.115, 4.743, 8.493], [5.02, 1.556, 3.032], [8.355, 3.89, 3.086], [6.016, 5.999, 9.074], [8.436, 2.428, 7.538], [8.285, 9.471, 9.378]], "O": [[3.826, 10.446, 0.593], [8.669, 0.148, 1.577], [2.199, 0.512, 9.171], [0.146, 0.794, 5.524], [9.263, 3.291, 5.214], [3.864, 8.597, 3.137], [1.321, 9.667, 0.667], [5.466, 7.838, 6.601], [8.991, 9.697, 4.527], [9.988, 7.817, 0.792], [7.575, 6.824, 5.502], [6.369, 8.861, 4.341], [1.461, 3.689, 2.554], [7.74, 5.159, 7.604], [10.054, 2.49, 1.395], [7.586, 2.551, 1.052], [8.747, 10.568, 7.124], [8.708, 5.694, 1.859], [6.425, 2.525, 9.287], [9.06, 7.455, 7.649], [0.304, 8.603, 9.106], [1.932, 1.587, 1.055], [4.966, 2.416, 1.024], [6.175, 4.659, 0.216], [2.294, 1.881, 4.267], [0.084, 3.69, 7.428], [1.289, 3.906, 10.462], [1.965, 7.184, 0.355], [7.107, 1.08, 3.663], [6.037, 3.996, 3.28], [7.911, 8.205, 2.212], [5.934, 10.127, 1.949], [1.091, 6.602, 7.648], [3.553, 9.24, 7.846], [5.268, 6.304, 4.435], [4.524, 1.14, 8.153], [1.267, 4.209, 5.143], [0.188, 8.941, 6.461], [4.657, 8.008, 0.73], [4.369, 3.843, 8.263], [3.036, 7.826, 5.676], [3.649, 4.053, 4.123], [2.552, 0.732, 6.558], [8.999, 1.211, 9.76], [7.711, 7.234, 10.328], [1.997, 9.884, 4.364], [9.798, 5.705, 5.847], [1.862, 7.338, 3.252], [3.815, 6.618, 8.111], [6.3, 2.529, 6.766], [4.096, 5.667, 2.2], [6.138, 9.688, 9.89]], "Si": [[8.525, 7.127, 1.17], [5.21, 9.564, 0.611], [2.326, 0.286, 0.2], [4.843, 5.027, 3.531], [8.504, 6.221, 6.678], [1.712, 0.658, 5.198], [5.311, 2.559, 8.024], [2.13, 3.495, 4.004], [3.227, 0.243, 7.937], [0.762, 8.262, 0.08], [3.884, 7.843, 7.082], [6.155, 7.498, 5.15], [0.117, 7.827, 7.648], [2.636, 8.406, 4.222], [9.717, 10.104, 5.914], [8.86, 1.523, 0.757], [6.201, 3.068, 0.26], [1.059, 2.961, 1.132], [10.404, 4.194, 5.923]], "Ta": [[3.254, 7.28, 1.824], [7.613, 9.866, 3.166]]}}, "run_times": ["a learned potential's quench at 7 K/ps in LAMMPS, 4 melts to a run, 4 runs (397 to 402 atoms): 3,836 to 3,899 s each on 4 vCPUs (AMD EPYC).", "a learned potential's quench of 6 small cells in LAMMPS (76 atoms): 138 s on 4 vCPUs (AMD EPYC).", "r²SCAN relaxation, 6 runs (76 to 82 atoms): 37 to 124 s each on 16 vCPUs (AMD EPYC, Intel Xeon).", "r²SCAN single point, 6 runs (76 to 82 atoms): 6 to 10 s each on 16 vCPUs (AMD EPYC, Intel Xeon).", "HSE06 single point, 6 runs (76 to 82 atoms): 13 to 24 s each on 16 vCPUs (AMD EPYC, Intel Xeon)."]}